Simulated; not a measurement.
{"formula": "Au3SiP7", "space_group": "P2_1/m", "property": "plasma frequency and Fermi velocity", "method": {"name": "r²SCAN", "program": "The DFT code and BoltzTraP2 26.3.1", "known_error": "In our tests on 28 metals, its plasma frequencies missed the measured ones by 13% in the median and were mostly too high, most of all in the magnets Fe and FeSn, at 1.7 and 2.6 times the measured."}, "notes": ["BoltzTraP2 interpolated the bands from 436 irreducible k-points. The sums over the Fermi surface are at 300 K, without spin–orbit coupling. The plasma frequency is Drude's, unscreened. All electrons are taken to have one mean free path λ, which isn't calculated. Correlations that make electrons heavier are left out."], "caution": "Some of these results are doubtful; see the notes after them.", "values": {"plasma_frequency_eV": 0.46, "rms_fermi_velocity_1e5_m_per_s": 2.51, "resistivity_times_mean_free_path_1e-16_ohm_m2": 629, "lowest_plasma_frequency_eV": 0.3, "highest_plasma_frequency_eV": 0.54, "resistivity_times_mean_free_path_along_best_axis_1e-16_ohm_m2": 478, "resistivity_times_mean_free_path_along_worst_axis_1e-16_ohm_m2": null}, "structure": {"cell": {"a": 6.201, "b": 10.879, "c": 6.236, "beta": 107.98}, "sites": [["Au", "2e", 0.0644, 0.25, 0.2916], ["Au", "4f", 0.3133, 0.6134, 0.7011], ["Si", "2e", 0.6973, 0.25, 0.9566], ["P", "2e", 0.2985, 0.25, 0.7185], ["P", "4f", 0.1678, 0.08, 0.8254], ["P", "4f", 0.2042, 0.6005, 0.2833], ["P", "4f", 0.2841, 0.0856, 0.1935]], "relaxed_in": "r²SCAN", "starting_structure": "a guess, made by putting other elements into another crystal's structure, and relaxing or resizing it with learned potentials"}, "ground_state": {"method": "r²SCAN", "program": "dft", "energy_above_hull_meV_per_atom": 31, "magnetic_order": "none"}, "notes_on_the_results": {"notes": ["The plasma frequency is 0.54 eV at 3° from the normal to the ab plane, 0.51 along b and 0.30 at 3° from a, with a root mean square of 0.46. On their own k-mesh, these sums have 0.024 states per eV and atom at the Fermi level.", "The resistivity times λ is 478 × 10⁻¹⁶ Ω m² along b, 546 at 9° from c and 1200 at 9° from the normal to the bc plane, with a harmonic mean of 629. A product of over 999 isn't given as a value, since it is only rough, and the k-mesh's noise can make it far too low.", "In this method it has few carriers, whose number rests on a slight overlap of the bands, so these figures are only rough.", "The remaining notes are on the crystal's structure and ground state.", "The ground state's bands, in r²SCAN, touch or overlap only slightly, and that functional can close a real gap."]}, "run_times": {"this_property": ["r²SCAN single point with band energies, 5 runs (22 atoms, 126 k-points): from 17 s (bands at 72 k-points) to 52 s (bands at 320 k-points) on 16 vCPUs (AMD EPYC), summing to 3.4 min.", "BoltzTraP2, band interpolation and Boltzmann transport, 3 runs (22 atoms, 4 bands): from 2 s (72 irreducible k-points) to 2 s (436 irreducible k-points) on 4 vCPUs (AMD EPYC), summing to 6 s.", "Together these used 54 vCPU-minutes."]}}